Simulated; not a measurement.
{"material": "Cm ScAl₃N₄(010) [wurtzite (11-20)] on R3m ZrCl₂(0001)", "family": "junctions of semiconductors and insulators", "design": {"substrate": "ZrCl2", "film": "ScAl3N4", "fit": 1}, "method": "One abrupt interface between two stoichiometric slabs in vacuum, at 0 K, with the film strained to the substrate. Indices are on the axes of each space group's standard setting. Each crystal was relaxed beforehand in r²SCAN+rVV10 in VASP. The learned potential PET-MAD ranked its faces and endings, and with D3 chose the arrangement, and but for magnetic metals and some other magnets set the film's thinning and inner displacements and each slab's far face, which DFT holds as they are. r²SCAN+rVV10 in our DFT code (PAW, 480 eV, dipole correction) relaxed up to 6 Å on each side of the interface, and the same atoms of each slab alone, for up to three pairs of endings. The values are those of the pair with the highest work of separation less the cost of its two cuts, which is the potential's less what the bare slabs gain in DFT. Band edges are those of the unstrained bulk crystals in HSE06, plus any spin–orbit shift from r²SCAN in VASP, lined up by the atoms' potentials in each slab's middle, and followed to the interface along any field there.", "check_against_measurements": {"summary": "The valence offsets were compared with published measurements on 103 pairs, whatever face was measured, and the conduction offsets on 40, many of them derived from measured gaps. They were 0.91 and 0.93 eV off (root mean square). Half of the valence offsets were within 0.38 eV, but 19 missed by over 1 eV, and the worst by 3.9 eV. Sorted afterwards, those with a face that is said to be made neutral by a partly filled plane, or with a warning of a field, did no better than predicting no change, and those with a gap of over 6 eV were about 1.2 eV off. The work and the dipole are unchecked. About a fifth of the library was added after this comparison: most of its magnets, ordered alloys and semimetals, every crystal of over 24 atoms, and those with Pr, Nd or a noble gas.", "properties": {"valence offset": {"bar": "missed, with a mean error in a change of 0.92 eV, against a bar of 0.35 and 1.76 for predicting no change", "least_change_taken_as_resolved": "0.95 eV"}, "conduction offset": {"bar": "missed, with a mean error in a change of 0.70 eV, against a bar of 0.35 and 1.42 for predicting no change", "least_change_taken_as_resolved": "0.95 eV"}}}, "known_limit": "Our DFT code often warns that a k-mesh, which is shifted off Γ, lacks the crystal's symmetry. For 107 bulk crystals with that warning, the HSE06 gaps were within 0.1 eV of VASP's. Its effect on the slabs is untested.", "warnings": ["ScAl₃N₄ is a small ordered cell, which stands for a crystal whose mixed atoms are usually disordered. Its gap and band edges may differ from a random one's by a few tenths of an eV.", "Nothing tests how far the two crystals would react in time, or whether this interface could be grown. Other faces, endings or oxygen contents can give very different values."], "substrate": {"formula": "ZrCl2", "space_group": "R3m", "lattice_lengths_A": [3.389, 3.389, 19.423], "face": "(0001)", "cells_in_the_ending": 1, "outer_planes_before_relaxing": "Cl, Zr at 1.7 Å", "on_the_relaxed_bare_face": "each element's outermost atom lies at a depth of 0.0 Å for Cl and 1.7 Å for Zr", "hse06_gap_eV": 1.37, "r2scan_rvv10_gap_without_spin_orbit_coupling_eV": 1.02, "spin_orbit_coupling_included": true, "bare_ionisation_energy_eV": 4.35, "bare_electron_affinity_eV": 2.99}, "film": {"formula": "ScAl3N4", "space_group": "Cm", "lattice_lengths_A": [11.554, 3.202, 5.592], "face": "(010)", "cells_in_the_ending": 1, "outer_planes_before_relaxing": "ScAl₃N₄, ScAl₃N₄ at 1.6 Å", "on_the_relaxed_bare_face": "each element's outermost atom lies at a depth of 0.0 Å for Sc, 0.1 Å for N and 0.5 Å for Al", "note": "The lattice lengths are the unstrained crystal's, and the bare levels the strained film's.", "hse06_gap_eV": 5.04, "r2scan_rvv10_gap_without_spin_orbit_coupling_eV": 4.23, "spin_orbit_coupling_included": false, "bare_ionisation_energy_eV": 6.11, "bare_electron_affinity_eV": 1.07}, "fit": "1 cell of ScAl₃N₄(010) on 6 of ZrCl₂(0001), with [001] along [10-10], in 59.7 Å² and 168 atoms; the film is strained by +5.0% and +0.5% in the plane and −1.6% along its normal", "values": {"valence_offset_eV": -1.57, "conduction_offset_eV": 2.1, "work_of_separation_J_per_m2": 0.32, "shortest_distance_across_A": 2.8, "interface_dipole_eV": 0.18, "alignment": "straddling (type I), with the lower conduction edge in ZrCl₂ and the higher valence edge in ZrCl₂"}, "standard_errors": {}, "definitions": {"valence_offset_eV": "The film's valence edge less the substrate's.", "conduction_offset_eV": "The film's conduction edge less the substrate's.", "work_of_separation_J_per_m2": "The energy to part the interface into two relaxed slabs, with the film still strained.", "shortest_distance_across_A": "The shortest distance between an atom of the substrate and one of the film.", "interface_dipole_eV": "How far joining raises the film's levels against the substrate's, from where a common vacuum level puts them."}, "search": ["the learned potential PET-MAD, with D3's dispersion, relaxed 32 placings, and has a work of separation of 0.30 J/m² for this one", "ZrCl₂ ends, before relaxing and in one cell of its face, in Cl, Zr at 1.7 Å", "ScAl₃N₄ ends, before relaxing and in one cell of its face, in ScAl₃N₄, ScAl₃N₄ at 1.6 Å", "ScAl₃N₄'s indices are on its ordered cell's axes, and its (010) is the (11-20) face of its parent wurtzite"], "other_endings": [], "bonding": "shortest distance across 2.80 Å (Sc–Cl, the film's atom first); contacts within 1.17 times their covalent radii and 0.7 Å of both atoms' shortest: Sc–Cl 1.7 per nm² at 2.80 Å", "structure": {"cell_A": [[0.0, 5.87, 0.0], [-10.167, 0.0, 0.0], [0.0, 0.0, 57.6]], "symbols": "Cl Zr Cl Cl Zr Cl Cl Zr Cl Cl Zr Cl Cl Zr Cl Cl Zr Cl Cl Zr Cl Cl Zr Cl Cl Zr Cl Cl Zr Cl Cl Zr Cl Cl Zr Cl Cl Zr Cl Cl Zr Cl Cl Zr Cl Cl Zr Cl Cl Zr Cl Cl Zr Cl Cl Zr Cl Cl Zr Cl Cl Zr Cl Cl Zr Cl Cl Zr Cl Cl Zr Cl Sc Al Al Al N N N N Sc Al Al Al N N N N Sc Al Al Al N N N N Sc Al Al Al N N N N Sc Al Al Al N N N N Sc Al Al Al N N N N Sc Al Al Al N N N N Sc Al Al Al N N N N Sc Al Al Al N N N N Sc Al Al Al N N N N Sc Al Al Al N N N N Sc Al Al Al N N N N", "substrate_atoms": 72, "positions_from_the_learned_potential_A": [[-5.08, 0.98, 7.1], [-5.08, 2.93, 8.82], [-5.08, 0.98, 10.53], [-5.08, 2.93, 13.56], [-6.78, 1.96, 15.27], [-6.78, 0.0, 16.98], [-6.78, 1.96, 20.03], [-5.08, 0.98, 21.74], [-6.78, 1.96, 23.46], [-5.09, 0.99, 26.5], [-5.09, 2.95, 28.22], [-5.1, 0.99, 29.99], [-6.78, 3.91, 7.1], [-6.78, 0.0, 8.82], [-6.78, 3.91, 10.53], [-6.78, -0.0, 13.56], [-8.47, 4.89, 15.27], [-8.47, 2.93, 16.98], [-8.47, 4.89, 20.03], [-6.78, 3.91, 21.74], [-8.47, 4.89, 23.46], [-6.78, 3.92, 26.49], [-6.79, 0.0, 28.21], [-6.81, 3.92, 29.94], [-1.69, 0.98, 7.1], [-1.7, 2.93, 8.82], [-1.69, 0.98, 10.53], [-1.69, 2.93, 13.56], [-3.39, 1.96, 15.27], [-3.39, 0.0, 16.98], [-3.39, 1.96, 20.03], [-1.69, 0.98, 21.74], [-3.39, 1.96, 23.46], [-1.72, 0.98, 26.48], [-1.71, 2.94, 28.2], [-1.69, 0.99, 29.91], [-3.39, 3.91, 7.1], [-3.39, 0.0, 8.82], [-3.39, 3.91, 10.53], [-3.39, -0.0, 13.56], [-5.08, 4.89, 15.27], [-5.08, 2.93, 16.98], [-5.08, 4.89, 20.03], [-3.39, 3.91, 21.74], [-5.08, 4.89, 23.46], [-3.41, 3.92, 26.49], [-3.4, 0.01, 28.22], [-3.38, 3.92, 29.95], [-8.47, 0.98, 7.1], [-8.47, 2.93, 8.82], [-8.47, 0.98, 10.53], [-8.47, 2.93, 13.56], [-0.0, 1.96, 15.27], [-10.17, 0.0, 16.98], [0.0, 1.96, 20.03], [-8.47, 0.98, 21.74], [-10.17, 1.96, 23.46], [-8.47, 0.98, 26.47], [-8.48, 2.94, 28.19], [-8.5, 0.98, 29.9], [-10.17, 3.91, 7.1], [-0.0, 0.0, 8.82], [-10.17, 3.91, 10.53], [-0.0, -0.0, 13.56], [-1.69, 4.89, 15.27], [-1.69, 2.93, 16.98], [-1.69, 4.89, 20.03], [-0.0, 3.91, 21.74], [-1.69, 4.89, 23.46], [-0.01, 3.92, 26.47], [-0.01, 0.01, 28.18], [-0.01, 3.91, 29.88], [-9.97, 3.76, 50.5], [-2.1, 1.97, 49.92], [-4.68, 3.48, 50.03], [-7.28, 2.06, 50.0], [-0.33, 1.84, 50.17], [-2.87, 3.62, 50.13], [-5.52, 1.94, 50.39], [-8.03, 3.69, 50.12], [-4.89, 0.75, 48.87], [-7.34, 4.69, 48.73], [-9.86, 0.8, 48.76], [-2.25, 4.75, 48.74], [-5.41, 4.58, 48.73], [-7.87, 0.77, 48.73], [-0.37, 4.89, 48.86], [-2.78, 0.76, 48.69], [-9.93, 3.72, 47.23], [-2.18, 1.73, 47.1], [-4.77, 3.67, 47.14], [-7.34, 1.8, 47.12], [-0.27, 1.66, 47.14], [-2.77, 3.68, 47.14], [-5.44, 1.89, 47.21], [-7.83, 3.71, 47.12], [-4.83, 0.76, 45.59], [-7.26, 4.65, 45.59], [-9.85, 0.72, 45.59], [-2.25, 4.71, 45.59], [-5.33, 4.58, 45.59], [-7.86, 0.72, 45.59], [-0.37, 4.83, 45.59], [-2.73, 0.76, 45.59], [-9.92, 3.69, 44.01], [-2.17, 1.71, 44.01], [-4.76, 3.66, 44.01], [-7.33, 1.78, 44.01], [-0.25, 1.65, 44.01], [-2.77, 3.66, 44.01], [-5.45, 1.9, 44.01], [-7.81, 3.69, 44.01], [-4.83, 0.76, 42.44], [-7.26, 4.65, 42.44], [-9.85, 0.72, 42.44], [-2.25, 4.71, 42.44], [-5.33, 4.58, 42.44], [-7.86, 0.72, 42.44], [-0.37, 4.83, 42.44], [-2.73, 0.76, 42.44], [-9.92, 3.69, 40.86], [-2.17, 1.71, 40.86], [-4.76, 3.66, 40.86], [-7.33, 1.78, 40.86], [-0.25, 1.65, 40.86], [-2.77, 3.66, 40.86], [-5.45, 1.9, 40.86], [-7.81, 3.69, 40.86], [-4.83, 0.76, 39.29], [-7.26, 4.65, 39.29], [-9.85, 0.72, 39.29], [-2.25, 4.71, 39.29], [-5.33, 4.58, 39.29], [-7.86, 0.72, 39.29], [-0.37, 4.83, 39.29], [-2.73, 0.76, 39.29], [-9.94, 3.7, 37.69], [-2.19, 1.73, 37.73], [-4.76, 3.66, 37.72], [-7.32, 1.78, 37.73], [-0.27, 1.65, 37.73], [-2.77, 3.67, 37.72], [-5.43, 1.89, 37.67], [-7.84, 3.68, 37.75], [-4.85, 0.78, 36.03], [-7.28, 4.67, 36.23], [-9.86, 0.75, 36.17], [-2.26, 4.75, 36.19], [-5.36, 4.59, 36.18], [-7.86, 0.76, 36.17], [-0.36, 4.85, 36.08], [-2.76, 0.79, 36.18], [-9.98, 3.7, 34.42], [-2.26, 1.78, 34.58], [-4.79, 3.74, 34.55], [-7.35, 1.83, 34.57], [-0.33, 1.67, 34.59], [-2.8, 3.72, 34.59], [-5.47, 1.98, 34.43], [-7.88, 3.71, 34.63], [-4.88, 0.85, 32.79], [-7.19, 4.94, 33.42], [-9.78, 0.55, 33.29], [-2.22, 5.01, 33.32], [-5.41, 4.83, 33.17], [-7.97, 0.7, 33.19], [-0.46, 4.89, 32.91], [-2.94, 0.78, 33.19]], "relaxed_positions_A": [[-5.08, 0.98, 7.1], [-5.08, 2.93, 8.82], [-5.08, 0.98, 10.53], [-5.08, 2.93, 13.56], [-6.78, 1.96, 15.27], [-6.78, 0.0, 16.98], [-6.78, 1.96, 20.03], [-5.08, 0.98, 21.74], [-6.78, 1.96, 23.46], [-5.09, 0.99, 26.53], [-5.09, 2.96, 28.24], [-5.1, 0.99, 29.98], [-6.78, 3.91, 7.1], [-6.78, 0.0, 8.82], [-6.78, 3.91, 10.53], [-6.78, 0.0, 13.56], [-8.47, 4.89, 15.27], [-8.47, 2.93, 16.98], [-8.47, 4.89, 20.03], [-6.78, 3.91, 21.74], [-8.47, 4.89, 23.46], [-6.78, 3.92, 26.5], [-6.8, 0.0, 28.22], [-6.81, 3.92, 29.94], [-1.69, 0.98, 7.1], [-1.7, 2.93, 8.82], [-1.69, 0.98, 10.53], [-1.69, 2.93, 13.56], [-3.39, 1.96, 15.27], [-3.39, 0.0, 16.98], [-3.39, 1.96, 20.03], [-1.69, 0.98, 21.74], [-3.39, 1.96, 23.46], [-1.72, 0.98, 26.5], [-1.7, 2.94, 28.21], [-1.69, 0.99, 29.92], [-3.39, 3.91, 7.1], [-3.39, 0.0, 8.82], [-3.39, 3.91, 10.53], [-3.39, 0.0, 13.56], [-5.08, 4.89, 15.27], [-5.08, 2.93, 16.98], [-5.08, 4.89, 20.03], [-3.39, 3.91, 21.74], [-5.08, 4.89, 23.46], [-3.41, 3.92, 26.51], [-3.39, 0.0, 28.23], [-3.38, 3.92, 29.96], [-8.47, 0.98, 7.1], [-8.47, 2.93, 8.82], [-8.47, 0.98, 10.53], [-8.47, 2.93, 13.56], [0.0, 1.96, 15.27], [-10.17, 0.0, 16.98], [0.0, 1.96, 20.03], [-8.47, 0.98, 21.74], [-10.17, 1.96, 23.46], [-8.48, 0.98, 26.49], [-8.49, 2.94, 28.2], [-8.5, 0.99, 29.9], [-10.17, 3.91, 7.1], [-0.0, 0.0, 8.82], [-10.17, 3.91, 10.53], [0.0, 0.0, 13.56], [-1.69, 4.89, 15.27], [-1.69, 2.93, 16.98], [-1.69, 4.89, 20.03], [0.0, 3.91, 21.74], [-1.69, 4.89, 23.46], [-0.02, 3.92, 26.48], [-0.01, 0.0, 28.19], [-0.0, 3.92, 29.89], [-9.97, 3.75, 50.5], [-2.1, 1.97, 49.91], [-4.68, 3.47, 50.03], [-7.28, 2.06, 50.0], [-0.33, 1.84, 50.17], [-2.87, 3.61, 50.13], [-5.52, 1.93, 50.39], [-8.03, 3.69, 50.12], [-4.89, 0.75, 48.87], [-7.33, 4.69, 48.73], [-9.86, 0.79, 48.76], [-2.25, 4.75, 48.74], [-5.41, 4.57, 48.73], [-7.87, 0.76, 48.73], [-0.37, 4.88, 48.85], [-2.78, 0.76, 48.69], [-9.93, 3.71, 47.23], [-2.18, 1.72, 47.1], [-4.77, 3.66, 47.14], [-7.33, 1.79, 47.11], [-0.26, 1.65, 47.14], [-2.77, 3.67, 47.14], [-5.44, 1.89, 47.21], [-7.83, 3.7, 47.12], [-4.83, 0.76, 45.59], [-7.26, 4.64, 45.59], [-9.85, 0.72, 45.59], [-2.25, 4.71, 45.59], [-5.33, 4.58, 45.59], [-7.86, 0.72, 45.59], [-0.36, 4.83, 45.59], [-2.73, 0.75, 45.59], [-9.92, 3.69, 44.01], [-2.17, 1.71, 44.01], [-4.76, 3.65, 44.01], [-7.33, 1.77, 44.01], [-0.25, 1.64, 44.01], [-2.77, 3.65, 44.01], [-5.45, 1.89, 44.01], [-7.81, 3.69, 44.01], [-4.83, 0.76, 42.44], [-7.26, 4.64, 42.44], [-9.85, 0.72, 42.44], [-2.25, 4.71, 42.44], [-5.33, 4.58, 42.44], [-7.86, 0.72, 42.44], [-0.36, 4.83, 42.44], [-2.73, 0.75, 42.44], [-9.92, 3.69, 40.86], [-2.17, 1.71, 40.86], [-4.76, 3.65, 40.86], [-7.33, 1.77, 40.86], [-0.25, 1.64, 40.86], [-2.77, 3.65, 40.86], [-5.45, 1.89, 40.86], [-7.81, 3.69, 40.86], [-4.83, 0.76, 39.29], [-7.26, 4.64, 39.28], [-9.85, 0.72, 39.29], [-2.25, 4.71, 39.28], [-5.33, 4.58, 39.29], [-7.86, 0.72, 39.28], [-0.36, 4.83, 39.29], [-2.73, 0.75, 39.29], [-9.94, 3.7, 37.68], [-2.19, 1.72, 37.73], [-4.76, 3.66, 37.71], [-7.32, 1.77, 37.72], [-0.27, 1.65, 37.72], [-2.76, 3.67, 37.72], [-5.42, 1.88, 37.67], [-7.85, 3.68, 37.74], [-4.87, 0.77, 36.01], [-7.28, 4.66, 36.22], [-9.85, 0.75, 36.17], [-2.26, 4.75, 36.18], [-5.37, 4.59, 36.18], [-7.86, 0.75, 36.17], [-0.35, 4.84, 36.07], [-2.77, 0.78, 36.18], [-9.99, 3.7, 34.41], [-2.26, 1.77, 34.58], [-4.79, 3.74, 34.54], [-7.34, 1.84, 34.56], [-0.34, 1.67, 34.58], [-2.8, 3.71, 34.58], [-5.47, 1.98, 34.42], [-7.89, 3.71, 34.61], [-4.87, 0.86, 32.77], [-7.19, 4.95, 33.41], [-9.78, 0.57, 33.28], [-2.22, 5.0, 33.31], [-5.41, 4.84, 33.17], [-7.98, 0.7, 33.18], [-0.46, 4.89, 32.89], [-2.95, 0.77, 33.19]], "largest_force_eV_per_A": 0.039}, "notes_on_the_results": {"warnings": ["In the slab of ScAl₃N₄, the elements' potentials have shifted from the bulk's by amounts that differ by 0.30 eV, and their mean places its edges."]}, "run_times": ["structure search with the learned potential PET-MAD and D3 (168 atoms): 417 s on 16 vCPUs (AMD EPYC).", "r²SCAN+rVV10 potentials and edges of a bulk crystal in our DFT code, 2 runs (3 to 8 atoms): 4 to 5 s each on 16 vCPUs (AMD EPYC).", "HSE06 band edges of a bulk crystal in our DFT code, 2 runs (3 to 8 atoms): 8 to 15 s each on 16 vCPUs (AMD EPYC, Intel Xeon).", "r²SCAN+rVV10 relaxation of a slab in our DFT code, 3 runs (72 to 168 atoms): 40 to 363 s each on 16 vCPUs (AMD EPYC).", "r²SCAN+rVV10 single point of a slab in our DFT code, 3 runs (72 to 168 atoms): 24 to 297 s each on 16 vCPUs (AMD EPYC, Intel Xeon)."]}